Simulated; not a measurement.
{"material": "Fm-3m LiBr(100) on P2₁/c HfO₂(10-1)", "family": "junctions of semiconductors and insulators", "design": {"substrate": "HfO2", "film": "LiBr", "fit": 1}, "method": "One abrupt interface between two stoichiometric slabs in vacuum, at 0 K, with the film strained to the substrate. Indices are on the axes of each space group's standard setting. Each crystal was relaxed beforehand in r²SCAN+rVV10 in VASP. The learned potential PET-MAD ranked its faces and endings, and with D3 chose the arrangement, and but for magnetic metals and some other magnets set the film's thinning and inner displacements and each slab's far face, which DFT holds as they are. r²SCAN+rVV10 in our DFT code (PAW, 480 eV, dipole correction) relaxed up to 6 Å on each side of the interface, and the same atoms of each slab alone, for up to three pairs of endings. The values are those of the pair with the highest work of separation less the cost of its two cuts, which is the potential's less what the bare slabs gain in DFT. Band edges are those of the unstrained bulk crystals in HSE06, plus any spin–orbit shift from r²SCAN in VASP, lined up by the atoms' potentials in each slab's middle, and followed to the interface along any field there.", "check_against_measurements": {"summary": "The valence offsets were compared with published measurements on 103 pairs, whatever face was measured, and the conduction offsets on 40, many of them derived from measured gaps. They were 0.91 and 0.93 eV off (root mean square). Half of the valence offsets were within 0.38 eV, but 19 missed by over 1 eV, and the worst by 3.9 eV. Sorted afterwards, those with a face that is said to be made neutral by a partly filled plane, or with a warning of a field, did no better than predicting no change, and those with a gap of over 6 eV were about 1.2 eV off. The work and the dipole are unchecked. About a fifth of the library was added after this comparison: most of its magnets, ordered alloys and semimetals, every crystal of over 24 atoms, and those with Pr, Nd or a noble gas.", "properties": {"valence offset": {"bar": "missed, with a mean error in a change of 0.92 eV, against a bar of 0.35 and 1.76 for predicting no change", "least_change_taken_as_resolved": "0.95 eV"}, "conduction offset": {"bar": "missed, with a mean error in a change of 0.70 eV, against a bar of 0.35 and 1.42 for predicting no change", "least_change_taken_as_resolved": "0.95 eV"}}}, "known_limit": "Our DFT code often warns that a k-mesh, which is shifted off Γ, lacks the crystal's symmetry. For 107 bulk crystals with that warning, the HSE06 gaps were within 0.1 eV of VASP's. Its effect on the slabs is untested.", "warnings": ["Nothing tests how far the two crystals would react in time, or whether this interface could be grown. Other faces, endings or oxygen contents can give very different values."], "caution": "Some of these results are doubtful; see the notes after them.", "substrate": {"formula": "HfO2", "space_group": "P2_1/c", "lattice_lengths_A": [5.093, 5.17, 5.267], "face": "(10-1)", "cells_in_the_ending": 1, "outer_planes_before_relaxing": "O, HfO at 0.7 Å, HfO at 1.1 Å, O₂ at 1.9 Å (the cut goes through a plane of O₂, and leaves it partly filled, with O)", "on_the_relaxed_bare_face": "each element's outermost atom lies at a depth of 0.0 Å for O and 1.0 Å for Hf", "hse06_gap_eV": 5.67, "r2scan_rvv10_gap_without_spin_orbit_coupling_eV": 4.57, "spin_orbit_coupling_included": true, "bare_ionisation_energy_eV": 7.58, "bare_electron_affinity_eV": 1.91}, "film": {"formula": "LiBr", "space_group": "Fm-3m", "lattice_lengths_A": [5.442, 5.442, 5.442], "face": "(100)", "cells_in_the_ending": 1, "outer_planes_before_relaxing": "LiBr, LiBr at 2.7 Å", "on_the_relaxed_bare_face": "each element's outermost atom lies at a depth of 0.0 Å for Br and 0.2 Å for Li", "note": "The lattice lengths are the unstrained crystal's, and the bare levels the strained film's.", "hse06_gap_eV": 6.13, "r2scan_rvv10_gap_without_spin_orbit_coupling_eV": 5.91, "spin_orbit_coupling_included": true, "bare_ionisation_energy_eV": 7.09, "bare_electron_affinity_eV": 0.96}, "fit": "7 cells of LiBr(100) on 3 of HfO₂(10-1), with [013] along [111], in 103.9 Å² and 278 atoms; the film is strained by +3.5% and −3.1% in the plane and +0.3% along its normal", "values": {"valence_offset_eV": 0.3, "conduction_offset_eV": 0.77, "work_of_separation_J_per_m2": 0.74, "shortest_distance_across_A": 1.82, "interface_dipole_eV": -0.18, "alignment": "staggered (type II), with the lower conduction edge in HfO₂ and the higher valence edge in LiBr"}, "standard_errors": {}, "definitions": {"valence_offset_eV": "The film's valence edge less the substrate's.", "conduction_offset_eV": "The film's conduction edge less the substrate's.", "work_of_separation_J_per_m2": "The energy to part the interface into two relaxed slabs, with the film still strained.", "shortest_distance_across_A": "The shortest distance between an atom of the substrate and one of the film.", "interface_dipole_eV": "How far joining raises the film's levels against the substrate's, from where a common vacuum level puts them."}, "search": ["the learned potential PET-MAD, with D3's dispersion, relaxed 32 placings, and has a work of separation of 0.77 J/m² for this one", "HfO₂ ends, before relaxing and in one cell of its face, in O, HfO at 0.7 Å, HfO at 1.1 Å, O₂ at 1.9 Å (the cut goes through a plane of O₂, and leaves it partly filled, with O)", "LiBr ends, before relaxing and in one cell of its face, in LiBr, LiBr at 2.7 Å"], "other_endings": [], "bonding": "shortest distance across 1.82 Å (Li–O, the film's atom first); contacts within 1.17 times their covalent radii and 0.7 Å of both atoms' shortest: Li–O 6.7 per nm² at 1.82–2.03 Å, Br–Hf 5.8 per nm² at 2.73–3.30 Å", "structure": {"cell_A": [[5.17, 6.701, 0.0], [-10.341, 6.701, 0.0], [0.0, 0.0, 51.84]], "symbols": "O Hf O O Hf O O Hf O O Hf O O Hf O O Hf O O Hf O O Hf O O Hf O O Hf O O Hf O O Hf O O Hf O O Hf O O Hf O O Hf O O Hf O O Hf O O Hf O O Hf O O Hf O O Hf O O Hf O O Hf O O Hf O O Hf O O Hf O O Hf O O Hf O O Hf O O Hf O O Hf O O Hf O O Hf O O Hf O O Hf O O Hf O O Hf O O Hf O O Hf O O Hf O O Hf O O Hf O O Hf O O Hf O O Hf O O Hf O O Hf O O Hf O O Hf O O Hf O O Hf O O Hf O O Hf O O Hf O O Hf O O Hf O O Hf O O Hf O O Hf O Li Br Li Br Li Br Li Br Li Br Li Br Li Br Li Br Li Br Li Br Li Br Li Br Li Br Li Br Li Br Li Br Li Br Li Br Li Br Li Br Li Br Li Br Li Br Li Br Li Br Li Br Li Br Li Br Li Br Li Br Li Br Li Br Li Br Li Br Li Br Li Br Li Br Li Br Li Br Li Br Li Br Li Br Li Br Li Br Li Br Li Br Li Br Li Br Li Br", "substrate_atoms": 180, "positions_from_the_learned_potential_A": [[-5.58, 5.87, 6.79], [-0.17, 7.64, 7.73], [-1.22, 9.59, 7.7], [-3.94, 9.25, 7.91], [-5.08, 11.1, 8.11], [-9.37, 6.37, 8.75], [-1.67, 7.42, 8.96], [-2.43, 9.39, 9.4], [-6.49, 4.68, 9.6], [-3.84, 10.91, 9.94], [-7.96, 6.15, 10.15], [-3.46, 8.09, 10.68], [-0.88, 9.22, 10.87], [-5.39, 4.4, 11.52], [-6.41, 6.39, 11.67], [-9.09, 5.92, 11.94], [-4.96, 7.92, 12.04], [-4.32, 9.84, 12.71], [-1.74, 10.94, 12.87], [-7.54, 6.17, 13.51], [-1.33, 8.15, 13.65], [-3.84, 7.67, 13.91], [-2.8, 9.64, 14.05], [-3.43, 11.58, 14.68], [-6.02, 5.98, 14.85], [-0.21, 7.91, 15.48], [-1.25, 9.89, 15.62], [-3.92, 9.41, 15.88], [-4.96, 11.38, 16.02], [-9.49, 6.62, 16.66], [-1.74, 7.72, 16.82], [-2.37, 9.66, 17.45], [-6.5, 4.93, 17.59], [-3.84, 11.15, 17.86], [-7.97, 6.43, 18.0], [-3.43, 8.36, 18.63], [-0.85, 9.46, 18.79], [-5.38, 4.7, 19.43], [-6.42, 6.67, 19.57], [-9.09, 6.19, 19.83], [-4.96, 8.17, 19.97], [-4.32, 10.11, 20.61], [-6.91, 4.5, 20.77], [-7.54, 6.43, 21.43], [-1.33, 8.42, 21.55], [-3.84, 7.95, 21.81], [-2.8, 9.94, 21.97], [-3.47, 11.84, 22.59], [-6.05, 6.25, 22.82], [-0.21, 8.2, 23.37], [-1.26, 10.12, 23.55], [-3.86, 9.66, 23.87], [-4.93, 11.69, 24.09], [-4.19, 6.87, 24.46], [-1.44, 8.02, 24.98], [-2.46, 9.94, 25.4], [-6.53, 5.19, 25.45], [-3.76, 11.47, 25.79], [-7.86, 6.68, 25.91], [-3.37, 8.52, 26.5], [-5.58, 12.57, 6.79], [-5.34, 7.64, 7.73], [-6.39, 9.59, 7.7], [1.23, 2.55, 7.91], [0.09, 4.4, 8.11], [0.97, 6.37, 8.75], [-6.84, 7.42, 8.96], [-7.6, 9.39, 9.4], [-6.49, 11.38, 9.6], [1.33, 4.21, 9.94], [2.38, 6.15, 10.15], [-8.63, 8.09, 10.68], [-6.05, 9.22, 10.87], [-5.39, 11.1, 11.52], [3.93, 6.39, 11.67], [1.25, 5.92, 11.94], [0.21, 1.22, 12.04], [0.85, 3.14, 12.71], [-6.91, 10.94, 12.87], [2.8, 6.17, 13.51], [-6.5, 8.15, 13.65], [-9.01, 7.67, 13.91], [-7.97, 9.64, 14.05], [1.74, 4.88, 14.68], [4.32, 5.98, 14.85], [-5.38, 7.91, 15.48], [-6.42, 9.89, 15.62], [1.25, 2.71, 15.88], [0.21, 4.68, 16.02], [0.85, 6.62, 16.66], [-6.91, 7.72, 16.82], [-7.54, 9.66, 17.45], [-6.5, 11.63, 17.59], [1.33, 4.45, 17.86], [2.37, 6.43, 18.0], [-8.6, 8.36, 18.63], [-6.02, 9.46, 18.79], [-5.38, 11.4, 19.43], [3.92, 6.67, 19.57], [1.25, 6.19, 19.83], [0.21, 1.47, 19.97], [0.85, 3.4, 20.61], [3.43, 4.5, 20.77], [2.8, 6.42, 21.44], [-6.5, 8.39, 21.55], [-9.01, 7.93, 21.81], [2.37, 3.21, 21.93], [1.7, 5.1, 22.55], [4.28, 6.27, 22.87], [-5.37, 8.17, 23.38], [-6.33, 10.14, 23.46], [1.28, 2.96, 23.8], [0.13, 4.93, 23.97], [-9.33, 6.95, 24.59], [-6.77, 8.03, 24.86], [-7.56, 10.06, 25.23], [3.82, 5.13, 25.5], [1.3, 4.73, 25.68], [2.33, 6.68, 25.78], [-8.01, 9.1, 26.86], [-0.41, 5.87, 6.79], [-0.17, 0.94, 7.73], [-1.22, 2.89, 7.7], [1.23, 9.25, 7.91], [-5.08, 4.4, 8.11], [-4.2, 6.37, 8.75], [3.5, 7.42, 8.96], [-2.43, 2.69, 9.4], [-1.32, 4.68, 9.6], [-3.84, 4.21, 9.94], [-2.79, 6.15, 10.15], [1.71, 8.09, 10.68], [-0.88, 2.51, 10.87], [-0.22, 4.4, 11.52], [-1.24, 6.39, 11.67], [-3.92, 5.92, 11.94], [0.21, 7.92, 12.04], [-4.32, 3.14, 12.71], [-1.74, 4.24, 12.87], [-2.37, 6.17, 13.51], [-1.33, 1.45, 13.65], [1.33, 7.67, 13.91], [-2.8, 2.94, 14.05], [-3.43, 4.88, 14.68], [-0.85, 5.98, 14.85], [-0.21, 1.21, 15.48], [-1.25, 3.19, 15.62], [-3.92, 2.71, 15.88], [-4.96, 4.68, 16.02], [-4.32, 6.62, 16.66], [3.43, 7.72, 16.82], [-2.37, 2.96, 17.45], [-1.33, 4.93, 17.59], [-3.84, 4.45, 17.86], [-2.8, 6.43, 18.0], [1.74, 8.36, 18.63], [-0.85, 2.76, 18.79], [-0.21, 4.7, 19.43], [-1.25, 6.67, 19.57], [-3.92, 6.19, 19.83], [0.21, 8.17, 19.97], [-4.32, 3.4, 20.61], [-1.74, 4.5, 20.77], [-2.39, 6.43, 21.42], [-1.32, 1.7, 21.56], [1.34, 7.95, 21.8], [-2.8, 3.22, 21.96], [-3.48, 5.12, 22.57], [-0.92, 6.28, 22.8], [-0.21, 1.47, 23.4], [-1.27, 3.37, 23.54], [-3.89, 2.98, 23.85], [-4.98, 4.94, 24.05], [1.0, 6.85, 24.36], [-1.54, 1.31, 24.97], [-2.46, 3.21, 25.44], [-1.4, 5.14, 25.38], [-3.85, 4.72, 25.87], [-2.74, 6.69, 25.8], [1.61, 8.45, 26.47], [3.83, 6.33, 44.81], [-5.04, 10.63, 45.05], [-5.03, 10.64, 42.34], [3.82, 6.33, 42.25], [-7.99, 5.37, 39.57], [-5.04, 10.64, 39.57], [-5.04, 10.64, 36.84], [-7.99, 5.37, 36.84], [-7.99, 5.37, 34.12], [-5.04, 10.64, 34.12], [-5.02, 10.4, 31.46], [-7.95, 5.27, 31.42], [-2.94, 11.68, 28.96], [-5.16, 10.33, 28.83], [0.13, 7.29, 44.81], [1.61, 4.89, 45.05], [1.61, 4.9, 42.34], [0.13, 7.28, 42.25], [3.82, 6.33, 39.57], [1.61, 4.89, 39.57], [1.61, 4.89, 36.84], [3.82, 6.33, 36.84], [3.82, 6.33, 34.12], [1.61, 4.89, 34.12], [1.46, 5.09, 31.56], [3.84, 6.36, 31.45], [4.15, 5.8, 29.06], [1.8, 5.93, 28.43], [-3.56, 8.25, 44.81], [-2.08, 5.85, 45.05], [-2.08, 5.86, 42.34], [-3.56, 8.24, 42.25], [0.13, 7.29, 39.57], [-2.09, 5.85, 39.57], [-2.09, 5.85, 36.84], [0.13, 7.29, 36.84], [0.13, 7.29, 34.12], [-2.09, 5.85, 34.12], [-2.1, 5.89, 31.41], [0.14, 7.39, 31.36], [0.52, 8.13, 27.89], [-2.23, 6.32, 28.45], [-7.25, 9.2, 44.81], [-5.78, 6.8, 45.05], [-5.77, 6.81, 42.34], [-7.25, 9.2, 42.25], [-3.56, 8.24, 39.57], [-5.78, 6.81, 39.57], [-5.78, 6.81, 36.84], [-3.56, 8.24, 36.84], [-3.56, 8.24, 34.12], [-5.78, 6.81, 34.12], [-5.76, 6.75, 31.47], [-3.56, 8.2, 31.39], [-3.71, 8.39, 28.3], [-5.94, 6.76, 28.22], [-0.61, 3.46, 44.81], [-9.47, 7.76, 45.05], [-9.47, 7.77, 42.34], [-0.61, 3.45, 42.25], [-7.26, 9.2, 39.57], [-9.47, 7.76, 39.57], [-9.47, 7.76, 36.84], [-7.26, 9.2, 36.84], [-7.26, 9.2, 34.12], [-9.47, 7.76, 34.12], [0.72, 1.27, 31.58], [-7.37, 9.11, 31.3], [-7.27, 8.86, 28.53], [-9.44, 6.96, 28.21], [-4.3, 4.42, 44.81], [-2.82, 2.02, 45.05], [-2.82, 2.03, 42.34], [-4.3, 4.41, 42.25], [-0.61, 3.46, 39.57], [-2.82, 2.02, 39.57], [-2.82, 2.02, 36.84], [-0.61, 3.46, 36.84], [-0.61, 3.46, 34.12], [-2.82, 2.02, 34.12], [-2.85, 2.21, 31.57], [-0.6, 3.52, 31.41], [0.92, 3.72, 27.28], [-1.29, 3.03, 27.88], [-7.99, 5.38, 44.81], [-1.34, 9.68, 45.05], [-1.34, 9.68, 42.34], [-7.99, 5.37, 42.25], [-4.3, 4.41, 39.57], [-1.35, 9.68, 39.57], [-1.35, 9.68, 36.84], [-4.3, 4.41, 36.84], [-4.3, 4.41, 34.12], [-1.35, 9.68, 34.12], [-1.3, 9.66, 31.54], [-4.28, 4.42, 31.27], [-4.4, 4.76, 27.68], [-1.18, 9.94, 28.17]], "relaxed_positions_A": [[-5.58, 5.87, 6.79], [-0.17, 7.64, 7.73], [-1.22, 9.59, 7.7], [-3.94, 9.25, 7.91], [-5.08, 11.1, 8.11], [-9.37, 6.37, 8.75], [-1.67, 7.42, 8.96], [-2.43, 9.39, 9.4], [-6.49, 4.68, 9.6], [-3.84, 10.91, 9.94], [-7.96, 6.15, 10.15], [-3.46, 8.09, 10.68], [-0.88, 9.22, 10.87], [-5.39, 4.4, 11.52], [-6.41, 6.39, 11.67], [-9.09, 5.92, 11.94], [-4.96, 7.92, 12.04], [-4.32, 9.84, 12.71], [-1.74, 10.94, 12.87], [-7.54, 6.17, 13.51], [-1.33, 8.15, 13.65], [-3.84, 7.67, 13.91], [-2.8, 9.64, 14.05], [-3.43, 11.58, 14.68], [-6.02, 5.98, 14.85], [-0.21, 7.91, 15.48], [-1.25, 9.89, 15.62], [-3.92, 9.41, 15.88], [-4.96, 11.38, 16.02], [-9.49, 6.62, 16.66], [-1.74, 7.72, 16.82], [-2.37, 9.66, 17.45], [-6.5, 4.93, 17.59], [-3.84, 11.15, 17.86], [-7.97, 6.43, 18.0], [-3.43, 8.36, 18.63], [-0.85, 9.46, 18.79], [-5.38, 4.7, 19.43], [-6.42, 6.67, 19.57], [-9.09, 6.19, 19.83], [-4.96, 8.17, 19.97], [-4.32, 10.11, 20.61], [-6.91, 4.5, 20.77], [-7.55, 6.43, 21.42], [-1.34, 8.44, 21.55], [-3.83, 7.95, 21.81], [-2.8, 9.95, 21.96], [-3.46, 11.85, 22.6], [-6.05, 6.25, 22.81], [-0.21, 8.21, 23.36], [-1.26, 10.15, 23.56], [-3.87, 9.66, 23.87], [-4.95, 11.7, 24.07], [-4.2, 6.88, 24.48], [-1.48, 8.01, 24.94], [-2.5, 9.93, 25.39], [-6.49, 5.2, 25.57], [-3.74, 11.51, 25.76], [-7.9, 6.74, 25.9], [-3.34, 8.54, 26.52], [-5.58, 12.57, 6.79], [-5.34, 7.64, 7.73], [-6.39, 9.59, 7.7], [1.23, 2.55, 7.91], [0.09, 4.4, 8.11], [0.97, 6.37, 8.75], [-6.84, 7.42, 8.96], [-7.6, 9.39, 9.4], [-6.49, 11.38, 9.6], [1.33, 4.21, 9.94], [2.38, 6.15, 10.15], [-8.63, 8.09, 10.68], [-6.05, 9.22, 10.87], [-5.39, 11.1, 11.52], [3.93, 6.39, 11.67], [1.25, 5.92, 11.94], [0.21, 1.22, 12.04], [0.85, 3.14, 12.71], [-6.91, 10.94, 12.87], [2.8, 6.17, 13.51], [-6.5, 8.15, 13.65], [-9.01, 7.67, 13.91], [-7.97, 9.64, 14.05], [1.74, 4.88, 14.68], [4.32, 5.98, 14.85], [-5.38, 7.91, 15.48], [-6.42, 9.89, 15.62], [1.25, 2.71, 15.88], [0.21, 4.68, 16.02], [0.85, 6.62, 16.66], [-6.91, 7.72, 16.82], [-7.54, 9.66, 17.45], [-6.5, 11.63, 17.59], [1.33, 4.45, 17.86], [2.37, 6.43, 18.0], [-8.6, 8.36, 18.63], [-6.02, 9.46, 18.79], [-5.38, 11.4, 19.43], [3.92, 6.67, 19.57], [1.25, 6.19, 19.83], [0.21, 1.47, 19.97], [0.85, 3.4, 20.61], [3.43, 4.5, 20.77], [2.8, 6.42, 21.43], [-6.5, 8.39, 21.55], [-9.01, 7.93, 21.81], [2.37, 3.21, 21.92], [1.72, 5.11, 22.56], [4.29, 6.28, 22.85], [-5.36, 8.17, 23.37], [-6.33, 10.15, 23.46], [1.28, 2.96, 23.79], [0.13, 4.93, 23.97], [-9.36, 6.98, 24.59], [-6.78, 8.02, 24.82], [-7.56, 10.05, 25.21], [3.82, 5.13, 25.48], [1.31, 4.72, 25.68], [2.31, 6.69, 25.77], [-8.0, 9.0, 26.8], [-0.41, 5.87, 6.79], [-0.17, 0.94, 7.73], [-1.22, 2.89, 7.7], [1.23, 9.25, 7.91], [-5.08, 4.4, 8.11], [-4.2, 6.37, 8.75], [3.5, 7.42, 8.96], [-2.43, 2.69, 9.4], [-1.32, 4.68, 9.6], [-3.84, 4.21, 9.94], [-2.79, 6.15, 10.15], [1.71, 8.09, 10.68], [-0.88, 2.51, 10.87], [-0.22, 4.4, 11.52], [-1.24, 6.39, 11.67], [-3.92, 5.92, 11.94], [0.21, 7.92, 12.04], [-4.32, 3.14, 12.71], [-1.74, 4.24, 12.87], [-2.37, 6.17, 13.51], [-1.33, 1.45, 13.65], [1.33, 7.67, 13.91], [-2.8, 2.94, 14.05], [-3.43, 4.88, 14.68], [-0.85, 5.98, 14.85], [-0.21, 1.21, 15.48], [-1.25, 3.19, 15.62], [-3.92, 2.71, 15.88], [-4.96, 4.68, 16.02], [-4.32, 6.62, 16.66], [3.43, 7.72, 16.82], [-2.37, 2.96, 17.45], [-1.33, 4.93, 17.59], [-3.84, 4.45, 17.86], [-2.8, 6.43, 18.0], [1.74, 8.36, 18.63], [-0.85, 2.76, 18.79], [-0.21, 4.7, 19.43], [-1.25, 6.67, 19.57], [-3.92, 6.19, 19.83], [0.21, 8.17, 19.97], [-4.32, 3.4, 20.61], [-1.74, 4.5, 20.77], [-2.39, 6.43, 21.41], [-1.33, 1.71, 21.55], [1.34, 7.95, 21.8], [-2.8, 3.22, 21.95], [-3.47, 5.13, 22.57], [-0.91, 6.28, 22.78], [-0.22, 1.49, 23.39], [-1.27, 3.37, 23.54], [-3.9, 2.98, 23.84], [-4.97, 4.95, 24.01], [0.97, 6.86, 24.37], [-1.57, 1.3, 24.92], [-2.47, 3.21, 25.44], [-1.4, 5.14, 25.38], [-3.84, 4.73, 25.82], [-2.73, 6.67, 25.81], [1.6, 8.46, 26.46], [3.85, 6.35, 44.87], [-5.01, 10.65, 45.1], [-5.01, 10.66, 42.4], [3.85, 6.34, 42.31], [-7.97, 5.39, 39.63], [-5.01, 10.65, 39.63], [-5.01, 10.65, 36.9], [-7.97, 5.39, 36.9], [-7.97, 5.39, 34.17], [-5.01, 10.65, 34.17], [-5.01, 10.41, 31.45], [-7.95, 5.3, 31.49], [-2.91, 11.66, 29.05], [-5.14, 10.34, 28.82], [0.16, 7.3, 44.87], [1.64, 4.9, 45.1], [1.64, 4.91, 42.4], [0.16, 7.3, 42.31], [3.85, 6.34, 39.63], [1.63, 4.91, 39.63], [1.63, 4.91, 36.9], [3.85, 6.34, 36.9], [3.85, 6.34, 34.17], [1.63, 4.91, 34.17], [1.52, 5.05, 31.56], [3.88, 6.37, 31.48], [4.17, 5.83, 29.05], [1.83, 5.91, 28.45], [-3.54, 8.26, 44.87], [-2.06, 5.86, 45.1], [-2.05, 5.87, 42.4], [-3.54, 8.26, 42.31], [0.16, 7.3, 39.63], [-2.06, 5.86, 39.63], [-2.06, 5.86, 36.9], [0.16, 7.3, 36.9], [0.16, 7.3, 34.17], [-2.06, 5.86, 34.17], [-2.06, 5.89, 31.2], [0.19, 7.38, 31.43], [0.56, 8.19, 27.93], [-2.03, 6.37, 28.44], [-7.23, 9.22, 44.87], [-5.75, 6.82, 45.1], [-5.75, 6.83, 42.4], [-7.23, 9.21, 42.31], [-3.54, 8.26, 39.63], [-5.75, 6.82, 39.63], [-5.75, 6.82, 36.9], [-3.54, 8.26, 36.9], [-3.54, 8.26, 34.17], [-5.75, 6.82, 34.17], [-5.69, 6.72, 31.35], [-3.52, 8.23, 31.44], [-3.59, 8.39, 28.33], [-5.82, 6.8, 28.45], [-0.58, 3.47, 44.87], [-9.44, 7.78, 45.1], [-9.44, 7.78, 42.4], [-0.58, 3.47, 42.31], [-7.23, 9.21, 39.63], [-9.45, 7.78, 39.63], [-9.45, 7.78, 36.9], [-7.23, 9.21, 36.9], [-7.23, 9.21, 34.17], [-9.45, 7.78, 34.17], [0.76, 1.25, 31.59], [-7.36, 9.16, 31.34], [-7.24, 8.84, 28.49], [-9.34, 6.95, 28.29], [-4.27, 4.43, 44.87], [-2.8, 2.03, 45.1], [-2.79, 2.04, 42.4], [-4.27, 4.43, 42.31], [-0.58, 3.47, 39.63], [-2.8, 2.03, 39.63], [-2.8, 2.03, 36.9], [-0.58, 3.47, 36.9], [-0.58, 3.47, 34.17], [-2.8, 2.03, 34.17], [-2.84, 2.22, 31.6], [-0.58, 3.52, 31.45], [0.93, 3.69, 27.26], [-1.25, 2.98, 27.87], [-7.97, 5.39, 44.87], [-1.32, 9.69, 45.1], [-1.31, 9.7, 42.4], [-7.97, 5.38, 42.31], [-4.28, 4.43, 39.63], [-1.32, 9.69, 39.63], [-1.32, 9.69, 36.9], [-4.28, 4.43, 36.9], [-4.28, 4.43, 34.17], [-1.32, 9.69, 34.17], [-1.25, 9.66, 31.53], [-4.25, 4.43, 31.41], [-5.25, 4.92, 27.0], [-1.2, 9.92, 28.38]], "largest_force_eV_per_A": 0.061}, "notes_on_the_results": {"warnings": ["HfO₂'s bare levels, and so the dipole, are those of its partly filled plane, and may be far from a real surface's. So may the line-up, where the crystals hardly bond.", "The joined cell has rearranged, moving an atom of Li in LiBr by 2.1 Å, and another search could end elsewhere.", "The crystals have begun to react or mix, and the values include that. These atoms have lost at least half of their shortest bonds to their own crystal, and are bonded to the other: 2 Li of LiBr (from Br to O) and 1 Br of LiBr (from Li to Hf)."]}, "run_times": ["structure search with the learned potential PET-MAD and D3 (278 atoms): 552 s on 16 vCPUs (Intel Xeon).", "r²SCAN+rVV10 potentials and edges of a bulk crystal in our DFT code, 2 runs (2 to 12 atoms): 5 to 13 s each on 16 vCPUs (AMD EPYC).", "HSE06 band edges of a bulk crystal in our DFT code, 2 runs (2 to 12 atoms): 5 to 9 s each on 16 vCPUs (AMD EPYC).", "r²SCAN+rVV10 relaxation of a slab in our DFT code, 3 runs (98 to 278 atoms): 43 to 1,632 s each on 16 vCPUs (AMD EPYC, Intel Xeon).", "r²SCAN+rVV10 single point of a slab in our DFT code, 3 runs (98 to 278 atoms): 44 to 497 s each on 16 vCPUs (AMD EPYC)."]}